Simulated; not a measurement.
{"series": "Local modes of v_La–H_i(-2) across hosts", "what_changes": "the host", "about": "These values are gathered from the members' own records, and the series may have further members that aren't given here. A pair of members is compared in the methods that have both. The methods disagree on it if two put it in opposite orders, each by more than any stated margin, and it's otherwise too close to tell if one is within that margin. Signs are counted likewise. A percentage is null where the mean size is within the margin. Agreement between methods doesn't show that they're right.", "quantities": [{"quantity": "the harmonic wavenumber of the highest local vibrational mode of the defect's light atoms and their neighbours, in cm⁻¹", "methods_and_checks": ["Plane-wave PAW DFT in VASP, by finite displacements, in cells of 64 to 224 sites. Each method relaxes the defect itself, on one fixed lattice. A mode counts as local only outside the host's phonon bands, so a defect with none may still vibrate faster than one whose mode lies in a gap between them. Another method's value is for the mode that is highest in r²SCAN, though it may not be that method's own highest. It's r²SCAN's value times their ratio, which may be from a smaller cell or fewer k-points. A small v is a vacancy. For modes of H, r²SCAN passed a check against 43 measured lines, mostly stretches, in Si, Ge, III–V and II–VI compounds and oxides. Taking the anharmonic fundamental where one is given, it was 3.3% off on average and 12% at worst, and its changes between defects in one host were 15% off, with the right sign in all 61 that were over 3%. Ten of those stretches have only a harmonic value, which was 5% too high on average. With the same anharmonic shifts, HSE06 was about 4% off (mostly too high), PBEsol 6% (mostly too low) and RPBE 3%."], "members": [{"member": "hexagonal La₂O₃", "note": "In r²SCAN it lies 575% above the host's phonon bands. The light atom with the largest share is H (94%), which is nearest to O at 0.97 Å.", "r²SCAN": 3727.0, "HSE06": 3795.0, "PBEsol": 3624.0, "RPBE": 3666.0}, {"member": "rhombohedral LaAlO₃", "note": "In r²SCAN it lies 379% above the host's phonon bands. The light atom with the largest share is H (94%), which is nearest to O at 0.97 Å.", "r²SCAN": 3674.0, "HSE06": 3754.0, "PBEsol": 3568.0, "RPBE": 3632.0}], "agreement": {"margin": 10.0, "all methods": {"on_each_member's_sign": {"agree": 2, "disagree": 0}, "on_each_pair's_order": {"agree": 1, "disagree": 0}}, "HSE06 against r²SCAN": {"on_each_member's_sign": {"agree": 2, "disagree": 0}, "on_each_pair's_order": {"agree": 1, "disagree": 0}, "mean_difference": 74.0, "mean_absolute_difference_as_percent_of_the_mean_size": 2.0, "mean_absolute_difference_in_changes_between_members_as_percent_of_their_mean_size": 22.6}, "PBEsol against r²SCAN": {"on_each_member's_sign": {"agree": 2, "disagree": 0}, "on_each_pair's_order": {"agree": 1, "disagree": 0}, "mean_difference": -104.0, "mean_absolute_difference_as_percent_of_the_mean_size": 2.8, "mean_absolute_difference_in_changes_between_members_as_percent_of_their_mean_size": 5.7}, "RPBE against r²SCAN": {"on_each_member's_sign": {"agree": 2, "disagree": 0}, "on_each_pair's_order": {"agree": 1, "disagree": 0}, "mean_difference": -51.5, "mean_absolute_difference_as_percent_of_the_mean_size": 1.4, "mean_absolute_difference_in_changes_between_members_as_percent_of_their_mean_size": 35.8}}}]}